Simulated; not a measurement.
{"formula": "(H3O)I·2H2O", "space_group": "Cc", "property": "Bader charges", "method": {"name": "r²SCAN+rVV10, with Bader's analysis of the density", "program": "our DFT code", "known_error": "In our tests on over 100 crystals, our DFT code's and VASP's mean charges of an element differed by 0.01 e in the median, and by about 0.3 e at most, in perchlorates, where our DFT code's match a calculation with all the electrons."}, "notes": ["Sites are numbered by element in the order of the structure's list, and are given only where an element's atoms differ by 0.05 e or more.", "A Bader charge is not an oxidation state: in a salt it's usually smaller, and in an alloy it also counts how the atoms share the space.", "Our own script averages the atoms' charges, and gives any maximum of the density on a bond between two like atoms of a non-metal or metalloid to those atoms.", "The values leave out spin–orbit coupling.", "The remaining notes are on the crystal's structure and ground state.", "In a crystal of molecules, the gap in r²SCAN+rVV10 was typically 35 to 45% narrower than by G₀W₀ in our tests.", "With spin–orbit coupling a gap in r²SCAN+rVV10 is usually too narrow, so it needn't be nearer the real one than the gap without."], "structure": {"cell": {"a": 12.384, "b": 6.047, "c": 6.251, "beta": 90.26}, "sites": [["O", "4a", 0, 0.1516, 0], ["O", "4a", -0.0004, 0.3434, 0.3466], ["O", "4a", 0.1299, 0.2514, 0.6539], ["H", "4a", 0.0022, 0.2571, 0.1948], ["H", "4a", 0.052, 0.2065, 0.894], ["H", "4a", 0.0557, 0.2911, 0.4557], ["H", "4a", 0.1754, 0.1196, 0.6398], ["H", "4a", 0.1804, 0.3756, 0.667], ["H", "4a", 0.4295, 0.3335, 0.4295], ["H", "4a", 0.428, 0.1786, 0.9152], ["I", "4a", 0.2809, 0.2494, 0.157]], "relaxed_in": "r²SCAN+rVV10", "starting_structure": "a guess, made by putting other elements into another crystal's structure, and relaxing or resizing it with learned potentials"}, "values": {"mean_charges_e": {"O": -1.24, "H": 0.63, "I": -0.68}, "charges_of_unlike_sites_e": {"H1": 0.68, "H2": 0.64, "H3": 0.67, "H4": 0.6, "H5": 0.6, "H6": 0.6, "H7": 0.61}, "mean_basin_volumes_Å3": {"O": 17.6, "H": 2.0, "I": 50.0}}, "ground_state": {"method": "r²SCAN+rVV10", "program": "our DFT code", "energy_above_hull_meV_per_atom": 0, "magnetic_order": "none"}, "run_times": {"this_property": ["Our DFT code, r²SCAN+rVV10 single point with Bader charges (22 atoms, 162 k-points): 18 s on 16 vCPUs (Intel Xeon)."]}}